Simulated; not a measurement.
{"series": "Wet etching by peracetic acid with HF, as an oxidant, with 3 further water molecules: A bond at a corner of a ten-atom cage cut from silicon and capped with H, as on a (111) face", "what_changes": "the centre's groups", "about": "These values are gathered from the members' own records, and the series may have further members that aren't given here. A pair of members is compared in the methods that have both. The methods disagree on it if two put it in opposite orders, each by more than any stated margin, and it's otherwise too close to tell if one is within that margin. Signs are counted likewise. A percentage is null where the mean size is within the margin. Agreement between methods doesn't show that they're right.", "quantities": [{"quantity": "the free-energy barrier at 25 °C, in kJ/mol, as the largest rise from the separate reactants, their complex or an intermediate", "methods_and_checks": ["Each cluster is a free molecule, whose name gives the bond that breaks after a dash, or as atoms 1 and 2 of its SMILES, and one step's rate isn't a film's etch rate. The functionals' values are def2-TZVPD single points by PySCF 2.15.1, in SMD water unless another continuum is named, on B3LYP-D4's structures, which a learned potential proposed, and with B3LYP-D4's vibrations. Any CCSD(T) is Psi4 1.11's DLPNO, with MP2's correction to the basis limit and ωB97M-V's solvation. The separate reactants are the cluster alone, and the etchant with its waters, each at 1 mol/L but for water, which is pure. Every method's barrier is along the path whose top is the lowest found by ωB97M-V, though it may start from a minimum beside that path, and every method's highest free energy is on that same path, which needn't be the lowest by the other methods. These calculations missed their check against measurements. ωB97M-V's barriers are 13 kJ/mol (17%) off on average for molecules in water, and order 49 of 53 clearly different pairs rightly, but its differences are about as far off as the measured ones are large. Against films' etch rates it's 27 kJ/mol (30%) off for Si, Ge and their compounds, and 44 (54%) too low for metals' oxides. It orders only 24 of 35 clear pairs of films rightly, and wrongly makes nitride faster than silica in dilute HF, and Ge slower than Si in H₂O₂.", "In our oxidations by peroxides, ωB97M-V is on average 14 kJ/mol (about 12% of the barrier) above CCSD(T) at 100 highest saddles whose O–O is over 1.7 Å, by up to 49, but on average level with it at 292 shorter ones. So a barrier with a long O–O is probably too high, and its choice between two mechanisms with unlike O–O lengths is unreliable.", "The products' complex is the lowest oxidised form that was found, which may lie further steps beyond the last saddle.", "The etchant's parts start together, and the cost of bringing them together from a dilute bath is left out."], "members": [{"member": "SiH–Si at a corner of a ten-atom cage cut from silicon and capped with H, as on a (111) face", "note": "Oxidation in several steps. Its zero leaves out the coming together of C₂H₄O₃ and HF from a dilute bath, whose free energy is +7 kJ/mol by ωB97M-V at 1 mol/L, from three waters round each.", "ωB97M-V": 117.5, "PBE0-D3(BJ)": 106.2, "LC-ωPBE-D3(BJ)": 134.1, "ωB97M-V in C-PCM": 134.5}, {"member": "Si(OH)–Si at a corner of a ten-atom cage cut from silicon and capped with H, as on a (111) face", "note": "Oxidation in several steps. Its zero leaves out the coming together of C₂H₄O₃ and HF from a dilute bath, whose free energy is +7 kJ/mol by ωB97M-V at 1 mol/L, from three waters round each.", "ωB97M-V": 88.1, "PBE0-D3(BJ)": 76.9, "LC-ωPBE-D3(BJ)": 106.2, "ωB97M-V in C-PCM": 93.1}, {"member": "SiF–Si at a corner of a ten-atom cage cut from silicon and capped with H, as on a (111) face", "note": "Oxidation in several steps. Its zero leaves out the coming together of C₂H₄O₃ and HF from a dilute bath, whose free energy is +7 kJ/mol by ωB97M-V at 1 mol/L, from three waters round each.", "ωB97M-V": 85.7, "PBE0-D3(BJ)": 76.9, "r²SCAN-D4": 61.6, "LC-ωPBE-D3(BJ)": 102.2, "ωB97M-V in C-PCM": 93.8}]}, {"quantity": "the path's highest free energy above the separate reactants at 25 °C, in kJ/mol", "methods_and_checks": ["Each cluster is a free molecule, whose name gives the bond that breaks after a dash, or as atoms 1 and 2 of its SMILES, and one step's rate isn't a film's etch rate. The functionals' values are def2-TZVPD single points by PySCF 2.15.1, in SMD water unless another continuum is named, on B3LYP-D4's structures, which a learned potential proposed, and with B3LYP-D4's vibrations. Any CCSD(T) is Psi4 1.11's DLPNO, with MP2's correction to the basis limit and ωB97M-V's solvation. The separate reactants are the cluster alone, and the etchant with its waters, each at 1 mol/L but for water, which is pure. Every method's barrier is along the path whose top is the lowest found by ωB97M-V, though it may start from a minimum beside that path, and every method's highest free energy is on that same path, which needn't be the lowest by the other methods. These calculations missed their check against measurements. ωB97M-V's barriers are 13 kJ/mol (17%) off on average for molecules in water, and order 49 of 53 clearly different pairs rightly, but its differences are about as far off as the measured ones are large. Against films' etch rates it's 27 kJ/mol (30%) off for Si, Ge and their compounds, and 44 (54%) too low for metals' oxides. It orders only 24 of 35 clear pairs of films rightly, and wrongly makes nitride faster than silica in dilute HF, and Ge slower than Si in H₂O₂.", "In our oxidations by peroxides, ωB97M-V is on average 14 kJ/mol (about 12% of the barrier) above CCSD(T) at 100 highest saddles whose O–O is over 1.7 Å, by up to 49, but on average level with it at 292 shorter ones. So a barrier with a long O–O is probably too high, and its choice between two mechanisms with unlike O–O lengths is unreliable.", "The products' complex is the lowest oxidised form that was found, which may lie further steps beyond the last saddle.", "The etchant's parts start together, and the cost of bringing them together from a dilute bath is left out."], "members": [{"member": "SiH–Si at a corner of a ten-atom cage cut from silicon and capped with H, as on a (111) face", "ωB97M-V": 117.5, "PBE0-D3(BJ)": 106.2, "LC-ωPBE-D3(BJ)": 134.1, "ωB97M-V in C-PCM": 134.5}, {"member": "Si(OH)–Si at a corner of a ten-atom cage cut from silicon and capped with H, as on a (111) face", "ωB97M-V": 88.1, "PBE0-D3(BJ)": 76.9, "LC-ωPBE-D3(BJ)": 106.2, "ωB97M-V in C-PCM": 93.1}, {"member": "SiF–Si at a corner of a ten-atom cage cut from silicon and capped with H, as on a (111) face", "ωB97M-V": 85.7, "PBE0-D3(BJ)": 76.9, "r²SCAN-D4": 61.6, "LC-ωPBE-D3(BJ)": 102.2, "ωB97M-V in C-PCM": 93.8}]}]}